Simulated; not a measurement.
{"property": "how strain changes a point defect's energies", "host": "bixbyite In2O3", "formula": "In2O3", "defect": "an interstitial N", "symbol": "N_i", "method": "Plane-wave PAW DFT, in a supercell of 160 sites with one k-point away from Γ, Gaussian smearing of 0.01 eV and no symmetry, at 0 K and without vibrations, dispersion or spin–orbit coupling. Each charge starts from its own lowest site, structure and spin, which a search of many sites, rebonded shapes and random moves had found in r²SCAN and HSE06, without strain. HSE06 relaxed the atoms to 0.005 eV/Å without strain, and to 0.01 at each strain of the series. DD-r²SCAN and r²SCAN each moved the atoms again, without strain. Each method has its own lattice and elastic constants, and its cutoff's middle is 510 eV in HSE06, 570 eV in DD-r²SCAN and 570 eV in r²SCAN. DD-r²SCAN is a dielectric-dependent global hybrid on r²SCAN, whose 23.2% of exact exchange is the inverse of r²SCAN's optical permittivity. Each relaxed cell was searched for lower electronic states, with an open shell's net spin held. A strained one starts from the unstrained structure and magnetic order, so another form may come lower under strain. Dipoles come from the stress less the perfect supercell's, averaged over the defect's own symmetry. Charged formation energies have Kumagai and Oba's correction, with r²SCAN's static permittivity and its slope in the strain. Their dipoles take the band edge's own slope, in place of the program's estimated offset.", "known_error": "Against measurements, and as a share of their mean size, HSE06 missed the volumes of 12 dopants in Si, Ge, GaAs and diamond by 20% on average, the pressure shifts of 16 levels in Si, Ge, GaAs and InP by 19%, and the traceless dipoles of 6 defects in Si and diamond by 26%, with every clear sign right. Most of those levels' shifts are largely the band's own. No other host was checked, and so no oxide or nitride.", "definitions": "Strain and stress are positive in tension. The conventional cell's a lies along x and its b in the plane of x and y, and tensors are listed as xx, yy, zz, yz, xz and xy. The elastic dipole is minus the formation energy's slope in the strain, with the atoms' chemical potentials fixed. The relaxation volume is that energy's slope in the pressure, where 1 Å³ is 6.24 meV/GPa. It's the crystal's change of volume at a fixed number of sites. An atom's listed neighbours are only its nearest, and may leave out bonds that are over about a tenth longer. A charged defect's values depend on where its electrons go, and have the Fermi level tied to the valence band's top unless they name the conduction band. Where a strain splits either edge, dipoles and slopes take its mean, while the series takes the highest valence state and the lowest conduction one. Under biaxial strain the crystal is a film on the named plane with a free face, and under uniaxial stress a bar along the named direction with free sides, both by linear elasticity. Slopes are for the printed orientation under each equivalent plane or direction. The series takes at each sign the one that lowers the energy most, as if the defect could turn. Each charge is oriented and turned by itself, so the difference of two charges' printed slopes needn't be a level's. The values hold only for the printed form and its copies under the host's symmetry. Any form on an unlike site or along an unlike bond wasn't strained, though it can lie close in energy and have slopes of the other sign.", "notes": ["By the search it can also take the charge 0 and +4, at which it wasn't strained.", "All the methods share a supercell and k-point that needn't have the host's symmetry. Where an unpaired electron has nearly equal orbitals to choose from, that can pick one or turn the dipole."], "host_crystal": {"space_group": "Ia-3", "a_b_c_Å": {"HSE06": [10.139, 10.139, 10.139], "DD-r²SCAN": [10.079, 10.079, 10.079], "r²SCAN": [10.157, 10.157, 10.157]}, "volume_per_atom_Å3": {"HSE06": 13.03, "DD-r²SCAN": 12.8, "r²SCAN": 13.1}, "bulk_modulus_GPa": {"HSE06": 171, "DD-r²SCAN": 186, "r²SCAN": 169}, "elastic_constants_in_HSE06_GPa": {"C11": 260, "C12": 127, "C44": 67}, "band_gap_eV": {"HSE06": 2.64, "DD-r²SCAN": 3.67, "r²SCAN": 1.67}, "gap_under_pressure_meV_per_GPa": {"HSE06": 37.1, "DD-r²SCAN": 35.6, "r²SCAN": 33.7}, "dipole_to_add_per_unit_charge_for_the_conduction_band_in_HSE06_eV": [6.3, 6.3, 6.3, 0.0, 0.0, 0.0]}, "states": [{"charge": 3, "net_spin_μB": 0, "structure_in_HSE06": {"point_group_within_0.1_Å": "2", "in_words": "One N lies between the sites, with 2 O at 1.25 Å. The host's other largest moves are In by 0.53 Å, O by 0.51 Å, O by 0.51 Å and In by 0.31 Å.", "nearest_atoms_Å": ["N 0.00 0.00 0.00", "O 0.90 0.51 -0.69", "O -0.90 -0.51 -0.69", "In 0.00 0.00 -2.73", "In -0.23 -2.73 0.88"]}, "Bader_charges_and_volumes_in_HSE06": "N +0.57 e and 7.2 Å³; the perfect host's In +1.97 e and 12.1 Å³; the perfect host's O -1.32 e and 13.6 Å³", "elastic_dipole_eV": {"HSE06": [18.8, 16.8, 21.4, 0.0, 0.0, -1.1], "DD-r²SCAN": [18.6, 17.3, 21.2, 0.0, 0.0, -0.9], "r²SCAN": [18.2, 16.5, 20.7, 0.0, 0.0, -0.7]}, "relaxation_volume_Å3": {"HSE06": 17.8, "DD-r²SCAN": 16.4, "r²SCAN": 17.5}, "relaxation_volume_with_the_Fermi_level_at_the_conduction_band_Å3": {"HSE06": 35.6, "DD-r²SCAN": 33.5, "r²SCAN": 33.7}, "slopes_of_the_formation_energy": {"meV_per_%_of_biaxial_strain": {"(0 0 1)": {"HSE06": -148, "DD-r²SCAN": -144, "r²SCAN": -139}, "(0 1 0)": {"HSE06": -238, "DD-r²SCAN": -223, "r²SCAN": -225}, "(1 0 0)": {"HSE06": -198, "DD-r²SCAN": -198, "r²SCAN": -190}}, "meV_per_%_of_strain_under_uniaxial_stress": {"[1 1 0]": {"HSE06": -36, "DD-r²SCAN": -38, "r²SCAN": -39}, "[1 -1 0]": {"HSE06": -64, "DD-r²SCAN": -62, "r²SCAN": -56}, "[1 0 -1], [1 0 1]": {"HSE06": -80, "DD-r²SCAN": -77, "r²SCAN": -77}, "[0 1 -1], [0 1 1]": {"HSE06": -67, "DD-r²SCAN": -68, "r²SCAN": -65}}}}, {"charge": 2, "net_spin_μB": 1, "structure_in_HSE06": {"point_group_within_0.04_Å": "1", "in_words": "One N lies between the sites, with 2 O at 1.33 Å and 1 In at 2.29 Å. One O has 1 N at 1.33 Å and 2 In at 2.20 to 2.27 Å, and lies 0.64 Å from a site of O, which in the perfect crystal has 4 neighbours at a mean 2.18 Å. The host's other largest moves are O by 0.74 Å and In by 0.44 Å. The largest moments, in μB, are 0.56 on N, 0.17 on O and 0.16 on O.", "nearest_atoms_Å": ["N -0.01 0.56 0.35", "O 0.01 -0.56 -0.35", "O 0.94 1.38 -0.08", "In 0.59 0.55 -2.16", "In 0.27 -2.11 1.28", "In -2.09 0.67 1.32"]}, "Bader_charges_and_volumes_in_HSE06": "N +0.18 e and 8.3 Å³; O -0.84 e and 11.3 Å³", "elastic_dipole_eV": {"HSE06": [8.6, 13.6, 18.2, 0.7, -3.1, -2.1], "DD-r²SCAN": [8.6, 13.9, 18.5, 0.8, -3.5, -2.3], "r²SCAN": [8.5, 13.4, 17.9, 0.6, -3.3, -2.0]}, "relaxation_volume_Å3": {"HSE06": 12.6, "DD-r²SCAN": 11.8, "r²SCAN": 12.6}, "relaxation_volume_with_the_Fermi_level_at_the_conduction_band_Å3": {"HSE06": 24.5, "DD-r²SCAN": 23.2, "r²SCAN": 23.4}, "slopes_of_the_formation_energy": {"meV_per_%_of_biaxial_strain": {"(0 0 1)": {"HSE06": -44, "DD-r²SCAN": -37, "r²SCAN": -40}, "(0 1 0)": {"HSE06": -136, "DD-r²SCAN": -131, "r²SCAN": -131}, "(1 0 0)": {"HSE06": -234, "DD-r²SCAN": -237, "r²SCAN": -228}}, "meV_per_%_of_strain_under_uniaxial_stress": {"[1 1 0]": {"HSE06": 13, "DD-r²SCAN": 17, "r²SCAN": 12}, "[1 -1 0]": {"HSE06": -43, "DD-r²SCAN": -43, "r²SCAN": -39}, "[1 0 -1], [0 1 1]": {"HSE06": -88, "DD-r²SCAN": -92, "r²SCAN": -87}, "[1 0 1]": {"HSE06": -4, "DD-r²SCAN": 1, "r²SCAN": -1}, "[0 1 -1]": {"HSE06": -70, "DD-r²SCAN": -71, "r²SCAN": -70}}}}, {"charge": 1, "net_spin_μB": 2, "structure_in_HSE06": {"point_group_within_0.04_Å": "1", "in_words": "One N has 1 O at 1.23 Å and 2 In at 2.25 to 2.33 Å, and lies 0.35 Å from a site of O, which in the perfect crystal has 4 neighbours at a mean 2.18 Å. One O lies between the sites, with 1 N at 1.23 Å and 1 In at 2.19 Å. The host's other largest moves are In by 0.41 Å and In by 0.33 Å. The largest moments, in μB, are 0.99 on N and 0.63 on O.", "nearest_atoms_Å": ["N -0.53 0.30 -0.08", "O 0.53 -0.30 0.08", "In 0.47 -1.87 1.60", "In -2.00 0.95 1.49", "In 0.82 1.08 -1.81"]}, "Bader_charges_and_volumes_in_HSE06": "N -0.17 e and 10.5 Å³; O -0.62 e and 10.6 Å³", "elastic_dipole_eV": {"HSE06": [10.4, 11.0, 12.6, -3.3, -2.4, 0.1], "DD-r²SCAN": [10.7, 11.6, 12.9, -3.3, -2.6, 0.2], "r²SCAN": [10.1, 10.8, 12.3, -3.3, -2.2, 0.2]}, "relaxation_volume_Å3": {"HSE06": 10.6, "DD-r²SCAN": 10.1, "r²SCAN": 10.5}, "relaxation_volume_with_the_Fermi_level_at_the_conduction_band_Å3": {"HSE06": 16.6, "DD-r²SCAN": 15.8, "r²SCAN": 15.9}, "slopes_of_the_formation_energy": {"meV_per_%_of_biaxial_strain": {"(0 0 1)": {"HSE06": -91, "DD-r²SCAN": -92, "r²SCAN": -87}, "(0 1 0)": {"HSE06": -123, "DD-r²SCAN": -120, "r²SCAN": -116}, "(1 0 0)": {"HSE06": -135, "DD-r²SCAN": -136, "r²SCAN": -130}}, "meV_per_%_of_strain_under_uniaxial_stress": {"[1 1 0]": {"HSE06": -33, "DD-r²SCAN": -34, "r²SCAN": -32}, "[1 -1 0]": {"HSE06": -29, "DD-r²SCAN": -29, "r²SCAN": -27}, "[1 0 -1]": {"HSE06": -73, "DD-r²SCAN": -75, "r²SCAN": -68}, "[1 0 1]": {"HSE06": -10, "DD-r²SCAN": -8, "r²SCAN": -11}, "[0 1 -1]": {"HSE06": -90, "DD-r²SCAN": -91, "r²SCAN": -87}, "[0 1 1]": {"HSE06": -1, "DD-r²SCAN": -3, "r²SCAN": -1}}}}], "levels": [{"transition": "(+3/+2)", "above_the_valence_band_eV": {"HSE06": 0.99, "DD-r²SCAN": 1.2, "r²SCAN": 0.27}, "growth_of_its_distance_from_the_valence_band_meV_per_GPa": {"HSE06": -32, "DD-r²SCAN": -29, "r²SCAN": -31}, "growth_of_its_distance_from_the_conduction_band_meV_per_GPa": {"HSE06": 69, "DD-r²SCAN": 65, "r²SCAN": 64}}, {"transition": "(+2/+1)", "above_the_valence_band_eV": {"HSE06": 2.11, "DD-r²SCAN": 2.36, "r²SCAN": 1.13}, "growth_of_its_distance_from_the_valence_band_meV_per_GPa": {"HSE06": -12, "DD-r²SCAN": -10, "r²SCAN": -13}, "growth_of_its_distance_from_the_conduction_band_meV_per_GPa": {"HSE06": 50, "DD-r²SCAN": 46, "r²SCAN": 47}}], "agreement_of_the_methods": "Each of the defect's volumes and slopes has 3 methods. Of the 32 that aren't close to zero, they agree on every sign, and their range is a median 6% of the largest size. They agree on the order of the charges' volumes.", "series_in_HSE06": {"hydrostatic_pressure": {"volume_change_%": [-1.5, 0.0, 1.5], "pressure_GPa": [2.66, 0.0, -2.47], "band_gap_eV": [2.734, 2.637, 2.543], "charge_+3": {"change_in_formation_energy_meV": [282, 0, -282], "the_same_at_the_conduction_band_meV": [572, 0, -565], "mean_distance_from_N_to_its_2_nearest_O_Å": [1.245, 1.245, 1.244]}, "charge_+2": {"change_in_formation_energy_meV": [203, 0, -201], "the_same_at_the_conduction_band_meV": [396, 0, -390], "mean_distance_from_N_to_its_2_nearest_O_Å": [1.33, 1.33, 1.329]}, "charge_+1": {"change_in_formation_energy_meV": [172, 0, -168], "the_same_at_the_conduction_band_meV": [268, 0, -262], "mean_distance_from_N_to_its_1_nearest_O_Å": [1.233, 1.233, 1.233]}, "(+3/+2)_above_the_valence_band_eV": [0.914, 0.992, 1.073], "(+2/+1)_above_the_valence_band_eV": [2.077, 2.109, 2.142]}, "biaxial_strain_on_(0 0 1)_unless_another_is_named": {"strain_%": [-2.0, -1.0, 0.0, 1.0, 2.0], "stress_GPa": [-5.54, -2.7, 0.0, 2.56, 4.99], "volume_change_per_unit_strain": 1.02, "band_gap_eV": [2.72, 2.685, 2.637, 2.558, 2.467], "rise_of_the_valence_top_beyond_its_mean_slope_meV": [38, 15, 0, 13, 33], "charge_+3": {"plane": ["(0 0 1)", "(0 0 1)", null, "(0 1 0)", "(0 1 0)"], "change_in_formation_energy_meV": [376, 186, 0, -210, -423], "the_same_at_the_conduction_band_meV": [623, 329, 0, -449, -934], "mean_distance_from_N_to_its_2_nearest_O_Å": [1.243, 1.244, 1.245, 1.244, 1.243]}, "charge_+2": {"plane": ["(0 0 1)", "(0 0 1)", null, "(1 0 0)", "(1 0 0)"], "change_in_formation_energy_meV": [150, 72, 0, -209, -407], "the_same_at_the_conduction_band_meV": [315, 168, 0, -368, -748], "mean_distance_from_N_to_its_2_nearest_O_Å": [1.329, 1.329, 1.33, 1.33, 1.331]}, "charge_+1": {"plane": ["(0 0 1)", "(0 0 1)", null, "(1 0 0)", "(1 0 0)"], "change_in_formation_energy_meV": [216, 105, 0, -124, -244], "the_same_at_the_conduction_band_meV": [299, 153, 0, -203, -414], "mean_distance_from_N_to_its_1_nearest_O_Å": [1.232, 1.233, 1.233, 1.234, 1.235]}, "(+3/+2)_above_the_valence_band_eV": [0.767, 0.879, 0.992, 0.994, 1.009], "(+2/+1)_above_the_valence_band_eV": [2.175, 2.142, 2.109, 2.194, 2.272]}, "uniaxial_stress_along_[1 1 0]_unless_another_is_named": {"strain_%": [-1.0, 0.0, 1.0], "stress_GPa": [-1.81, 0.0, 1.74], "volume_change_per_unit_strain": 0.35, "band_gap_eV": [2.654, 2.637, 2.612], "rise_of_the_valence_top_beyond_its_mean_slope_meV": [5, 0, 3], "charge_+3": {"direction": ["[1 1 0]", null, "[1 0 -1]"], "change_in_formation_energy_meV": [49, 0, -73], "the_same_at_the_conduction_band_meV": [98, 0, -150], "mean_distance_from_N_to_its_2_nearest_O_Å": [1.244, 1.245, 1.244]}, "charge_+2": {"direction": ["[1 1 0]", null, "[0 1 1]"], "change_in_formation_energy_meV": [-3, 0, -83], "the_same_at_the_conduction_band_meV": [30, 0, -134], "mean_distance_from_N_to_its_2_nearest_O_Å": [1.329, 1.33, 1.33]}, "charge_+1": {"direction": ["[0 1 1]", null, "[0 1 -1]"], "change_in_formation_energy_meV": [6, 0, -86], "the_same_at_the_conduction_band_meV": [23, 0, -112], "mean_distance_from_N_to_its_1_nearest_O_Å": [1.232, 1.233, 1.233]}, "(+3/+2)_above_the_valence_band_eV": [0.941, 0.992, 0.983], "(+2/+1)_above_the_valence_band_eV": [2.118, 2.109, 2.106]}}, "run_times": ["HSE06 relaxation and search for lower states of the perfect supercell, in the DFT code (160 atoms): 33 s on one H200.", "HSE06 relaxation and search for lower states, in the DFT code, 3 runs (161 atoms): 36 to 56 s each on one H200.", "HSE06 relaxations and searches for lower states under strain of the perfect supercell, in the DFT code (160 atoms): 53 s on one H100.", "HSE06 relaxations and searches for lower states under strain of the perfect supercell, in the DFT code, 7 runs (160 atoms): 51 to 116 s each on one H200.", "HSE06 relaxations and searches for lower states under strain, in the DFT code, 3 runs (161 atoms): 194 to 242 s each on one H200.", "DD-r²SCAN relaxation and search for lower states of the perfect supercell, in the DFT code (160 atoms): 50 s on one H100.", "DD-r²SCAN relaxation and search for lower states, in the DFT code, 3 runs (161 atoms): 52 to 64 s each on one H200.", "r²SCAN relaxation and search for lower states of the perfect supercell, in the DFT code (160 atoms): 91 s on 16 vCPUs (AMD EPYC).", "r²SCAN relaxation and search for lower states, in the DFT code, 3 runs (161 atoms): 186 to 241 s each on 16 vCPUs (AMD EPYC)."]}